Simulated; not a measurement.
{"formula": "Ba3BiPd2O9", "space_group": "C2/c", "property": "lattice thermal conductivity", "of": {"temperature_K": 300}, "method": {"name": "harmonic phonons by finite displacements in r²SCAN", "program": "Our DFT code for the forces and phonopy 4.13 for the interpolation, with our own scripts for the force constants and sums", "known_error": "In our tests of r²SCAN, 11 of 136 crystals with a measured structure had an imaginary mode, and in 7 crystals whose lowest mode was at 20i to 73i cm⁻¹, VASP's lay within 9 cm⁻¹ of it."}, "notes": ["The electrons are smeared by 0.15 eV, which weakens any anomaly that comes from the Fermi surface.", "In a metal an imaginary mode can depend on the functional: in our test on a compound without moments, one of about 70i cm⁻¹ in r²SCAN was a real 75 in PBEsol.", "The k-points can move a metal's low modes far: in our tests a denser mesh raised one by half in one metal, and made a large imaginary one real in another.", "Wavevectors q are in the reciprocal axes of the conventional cell. After ≡ comes the shortest equivalent one.", "The vibrations are calculated without spin–orbit coupling, which can shift them with such heavy atoms."], "caution": "Some of these results are doubtful; see the notes after them.", "structure": {"cell": {"a": 5.876, "b": 10.144, "c": 14.818, "beta": 91.65}, "sites": [["Ba", "4e", 0, 0.0045, 0.25], ["Ba", "8f", 0.0108, 0.3342, 0.5961], ["Bi", "4a", 0, 0, 0], ["Pd", "8f", 0.0139, 0.3342, 0.1597], ["O", "4e", 0, 0.4869, 0.25], ["O", "8f", 0.0386, 0.1636, 0.0906], ["O", "8f", 0.2075, 0.4093, 0.4344], ["O", "8f", 0.216, 0.0893, 0.9031], ["O", "8f", 0.2256, 0.2616, 0.2589]], "relaxed_in": "r²SCAN", "starting_structure": "a guess, made by putting other elements into another crystal's structure, and relaxing or resizing it with learned potentials"}, "values": {"conductivity_W_per_m_K": null}, "ground_state": {"method": "r²SCAN", "program": "our DFT code", "energy_above_hull_meV_per_atom": 27, "magnetic_order": "none"}, "notes_on_the_results": {"notes": ["No conductivity was calculated, since the Boltzmann equation needs every phonon to be real.", "The imaginary modes weren't calculated again with more k-points, although too few can make one where the bands are steep.", "There are imaginary modes at 5 of the 6 wavevectors that were calculated. The lowest calculated mode is 125i cm⁻¹ at the zone-boundary point q = (1, 0, 0) ≡ (0, 1, 0). It has 75% of its kinetic energy on O and 18% on Ba. O moves furthest. So the crystal, as calculated, would distort at 0 K, unless zero-point motion prevents it. Heat can make such a structure stable, which harmonic phonons can't show."]}, "run_times": {"this_property": ["Our DFT code, r²SCAN single point, 219 runs: from 24 s (30 atoms, 96 k-points) to 6.9 min (60 atoms, 48 k-points) on 16 vCPUs, summing to 7.1 h.", "phonopy, phonon spectrum and thermal properties from given force constants (30 atoms): 4 s on 4 vCPUs (Intel Xeon).", "phonopy, phonon density of states from given force constants (30 atoms): 4 s on 4 vCPUs (Intel Xeon).", "Together these used 114 vCPU-hours."]}}